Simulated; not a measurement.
{"formula": "Zn(AsF6)F", "space_group": "Imma", "property": "effective masses", "method": {"name": "r²SCAN without spin–orbit coupling or phonons, as the bare bands' conductivity masses, averaged over each edge's carriers at 300 K", "program": "The DFT code and BoltzTraP2 26.3.1", "known_error": "In our tests against HSE06 with spin–orbit coupling, r²SCAN's mean masses were 8% off for the electrons of 12 semiconductors and 13% off for the holes of nine, which were mostly too light."}, "notes": ["A carrier's mass is the harmonic mean over directions.", "The distance to the next band is the least at one k-point, among the states within 0.1 eV of the edge.", "The remaining notes are on the crystal's structure and ground state.", "The gap of a halide in r²SCAN is typically 25 to 35% too narrow, by our tests."], "values": {"electron_mass_mₑ": 0.72, "electron_masses_by_direction_mₑ": {"along a": 0.63, "along b": 0.66, "along c": 0.92}, "electron_density_of_states_mass_mₑ": 0.72, "effective_density_of_conduction_states_at_300_K_per_cm3": 1.5e+19, "conduction_bottom_at": "Γ", "distance_to_the_next_conduction_band_eV": 1.46, "hole_mass_mₑ": 2.5, "hole_masses_by_direction_mₑ": {"along a": 1.2, "along b": 4.1, "along c": 8.0}, "hole_density_of_states_mass_mₑ": 3.0, "effective_density_of_valence_states_at_300_K_per_cm3": 1.3e+20, "valence_top_at": "Γ", "distance_to_the_next_valence_band_eV": 0.44}, "structure": {"cell": {"a": 7.064, "b": 10.792, "c": 6.656}, "sites": [["Zn", "4c", 0.25, 0.25, 0.25], ["As", "4a", 0, 0, 0], ["F", "4e", 0, 0.25, 0.3457], ["F", "8h", 0, 0.0249, 0.7475], ["F", "16j", 0.1768, 0.1141, 0.0288]], "relaxed_in": "r²SCAN", "starting_structure": "a guess, made by putting other elements into another crystal's structure, and relaxing or resizing it with learned potentials"}, "ground_state": {"method": "r²SCAN", "program": "dft", "energy_above_hull_meV_per_atom": 1, "magnetic_order": "none"}, "run_times": {"this_property": ["r²SCAN single point with band energies, 5 runs (18 atoms, 48 k-points): from 6 s (bands at 48 k-points) to 16 s (bands at 320 k-points) on 16 vCPUs (AMD EPYC), summing to 57 s.", "BoltzTraP2, band interpolation and Boltzmann transport (18 atoms, 2 bands, 334 irreducible k-points): 5 s on 4 vCPUs (AMD EPYC).", "Together these used 16 vCPU-minutes."]}}